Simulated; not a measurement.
{"formula": "CaRh6Ge3Si", "space_group": "P-6m2", "property": "Bader charges", "method": {"name": "r²SCAN, with Bader's analysis of the density", "program": "our DFT code", "known_error": "In our tests on over 100 crystals, our DFT code's and VASP's mean charges of an element differed by 0.01 e in the median, and by about 0.3 e at most, in perchlorates, where our DFT code's match a calculation with all the electrons."}, "notes": ["Sites are numbered by element in the order of the structure's list, and are given only where an element's atoms differ by 0.05 e or more.", "A Bader charge is not an oxidation state: in a salt it's usually smaller, and in an alloy it also counts how the atoms share the space.", "Our own script averages the atoms' charges, and gives any maximum of the density on a bond between two like atoms of a non-metal or metalloid to those atoms.", "Electrons between the atoms, as in an electride, count as an atom's unless the density has a maximum there."], "values": {"mean_charges_e": {"Ca": 1.41, "Rh": -0.5, "Ge": 0.22, "Si": 0.94}, "charges_of_unlike_sites_e": {"Rh1": -0.45, "Rh2": -0.55}, "mean_basin_volumes_Å3": {"Ca": 12.7, "Rh": 16.8, "Ge": 14.4, "Si": 9.3}}, "structure": {"cell": {"a": 7.123, "c": 3.785}, "sites": [["Ca", "1a", 0, 0, 0], ["Rh", "3j", 0.5311, 0.4689, 0], ["Rh", "3k", 0.2033, 0.7967, 0.5], ["Ge", "3k", 0.8032, 0.1968, 0.5], ["Si", "1c", "1/3", "2/3", 0]], "relaxed_in": "r²SCAN", "starting_structure": "a guess, made by putting other elements into another crystal's structure, and relaxing or resizing it with learned potentials"}, "ground_state": {"method": "r²SCAN", "program": "our DFT code", "energy_above_hull_meV_per_atom": 0, "magnetic_order": "none"}, "run_times": {"this_property": ["Our DFT code, r²SCAN single point with Bader charges (11 atoms, 637 k-points): 60 s on 4 vCPUs (AMD EPYC)."]}}